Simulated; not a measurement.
{"formula": "ScNbRh6", "space_group": "Fm-3m", "property": "orbital make-up of the electronic states", "method": {"name": "r²SCAN, with Löwdin's projections of the states", "program": "our DFT code", "known_error": "In our tests on 61 crystals, our DFT code and VASP agreed within 0.05 eV on a centre and 1 point on a share nine times in ten, but another choice of orbitals often changes a share by 10 to 60% of itself, and typically moves a centre by 0.1 eV, or by 0.3 for an early metal's d and 0.7 for a metal's p."}, "notes": ["Our DFT code projects the states on free atoms' orbitals, made orthogonal by Löwdin's method, and our own script averages over energy, so counts and shares are approximate.", "A shell's centre is the mean energy of the middle 80% of its filled states, over all its element's atoms, and its marks are the means around their 10% and 90% points. Its count includes its share of the bonds, so a formally empty shell has one too.", "Energies are from the Fermi level, and states are counted down to −12 eV, or −17 for Sc 3d and Nb 4d. A shell may have gaps between its marks, so its centre is a mean and needn't be a level. Weight in a distant band can pull a mark far out, and the centre too.", "Densities of states are of both spins, and are converged to about 5%, except beside narrow peaks and in dips. Those at the Fermi level are averaged over about 0.1 eV, so beside a steep edge they take in its tail.", "The rest of the states lies in shells that aren't named, such as most elements' outer s, or in no orbital, as between the atoms. Most metals' empty p shells aren't projected on, so their neighbours' counts and shares take in part of that weight.", "The d shell of Sc is wide enough to take in part of the neighbours' states, so its weight in the filled states and at the Fermi level can be too high."], "values": {"filled_shells": {"Sc 3d": {"electrons_per_atom": 1.8, "centre_eV": -2.56, "lower_mark_eV": -4.7, "upper_mark_eV": -0.6}, "Nb 4d": {"electrons_per_atom": 4.0, "centre_eV": -2.93, "lower_mark_eV": -5.0, "upper_mark_eV": -0.5}, "Rh 4d": {"electrons_per_atom": 8.2, "centre_eV": -2.7, "lower_mark_eV": -4.7, "upper_mark_eV": -0.8}}, "states_at_the_fermi_level_per_eV_per_atom": 0.6, "mean_states_per_eV_per_atom_in_ranges_from_the_fermi_level": {"−1.5 to 0 eV": 1.27, "−0.3 to 0 eV": 0.94, "0 to 0.3 eV": 0.55, "0 to 1.5 eV": 0.53}, "shares_at_the_fermi_level_percent": {"Rh 4d": 74, "Nb 4d": 8, "Sc 3d": 4, "the rest": 14}, "states_at_the_fermi_level_per_eV_per_atom_of_its_element": {"Sc 3d": 0.17, "Nb 4d": 0.4, "Rh 4d": 0.59}}, "structure": {"cell": {"a": 7.756}, "sites": [["Sc", "4a", 0, 0, 0], ["Nb", "4b", 0.5, 0.5, 0.5], ["Rh", "24d", 0, 0.25, 0.25]], "relaxed_in": "r²SCAN", "starting_structure": "a guess, made by putting other elements into another crystal's structure, and relaxing or resizing it with learned potentials"}, "ground_state": {"method": "r²SCAN", "program": "our DFT code", "energy_above_hull_meV_per_atom": 0, "magnetic_order": "none"}, "notes_on_the_results": {"notes": ["Within 1.5 eV of the Fermi level the density of states, per eV and atom and averaged over about 0.1 eV, is highest (2.01) at −1.15 eV. Within 1.5 eV of the Fermi level it is lowest (0.24) at +1.25 eV."]}, "run_times": {"this_property": ["Our DFT code, r²SCAN single point with density of states (8 atoms, 8×8×8 k-mesh, 15×15×15 k-mesh for the density of states): 24 s on 4 vCPUs (AMD EPYC)."]}}